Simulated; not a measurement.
{"formula": "K2LaNb6Cl18", "space_group": "R-3", "property": "orbital make-up of the electronic states", "method": {"name": "r²SCAN, with Löwdin's projections of the states", "program": "our DFT code", "known_error": "In our tests on 61 crystals, our DFT code and VASP agreed within 0.05 eV on a centre and 1 point on a share nine times in ten, but another choice of orbitals often changes a share by 10 to 60% of itself, and typically moves a centre by 0.1 eV, or by 0.3 for an early metal's d and 0.7 for a metal's p."}, "notes": ["Our DFT code projects the states on free atoms' orbitals, made orthogonal by Löwdin's method, and our own script averages over energy, so counts and shares are approximate.", "A shell's centre is the mean energy of the middle 80% of its filled states, over all its element's atoms, and its marks are the means around their 10% and 90% points. Its count includes its share of the bonds, so a formally empty shell has one too.", "Energies are from the valence-band top, and states are counted down to −12 eV, or −17 for K 3p, La 5d, Nb 4d and Cl 3p. A shell may have gaps between its marks, so its centre is a mean and needn't be a level. Weight in a distant band can pull a mark far out, and the centre too.", "The shares of the highest filled and the lowest empty state are means over any states that are degenerate with them. Those within 0.3 eV can differ, since a flatter band nearby can outweigh that state.", "The rest of the states lies in shells that aren't named, such as most elements' outer s, or in no orbital, as between the atoms. Most metals' empty p shells aren't projected on, so their neighbours' counts and shares take in part of that weight.", "The d shell of La is wide enough to take in part of the neighbours' states, so its weight in the filled states can be too high.", "The f shell of La is empty in the free atom, so its count is mixed in from other states, and its weight in the filled states depends much on the projection.", "The remaining notes are on the crystal's structure and ground state.", "r²SCAN can choose the wrong magnetic order, or give one to a crystal that really has none."], "caution": "The crystal's structure or ground state is in some doubt; see the notes after the results.", "values": {"filled_shells": {"K 3p": {"electrons_per_atom": 6.0, "centre_eV": -15.2, "lower_mark_eV": -15.2, "upper_mark_eV": -15.2}, "La 5d": {"electrons_per_atom": 1.5, "centre_eV": null, "lower_mark_eV": null, "upper_mark_eV": -3.9}, "La 4f": {"electrons_per_atom": 0.2, "centre_eV": -4.23, "lower_mark_eV": -5.5, "upper_mark_eV": -3.2}, "Nb 4d": {"electrons_per_atom": 3.7, "centre_eV": -3.58, "lower_mark_eV": -6.7, "upper_mark_eV": -1.3}, "Cl 3p": {"electrons_per_atom": 5.4, "centre_eV": -5.2, "lower_mark_eV": -6.7, "upper_mark_eV": -3.8}}, "shares_within_0.3_eV_of_the_valence_band_top_percent": {"Nb 4d": 77, "Cl 3p": 19, "the rest": 3}, "shares_within_0.3_eV_of_the_conduction_band_bottom_percent": {"Nb 4d": 80, "Cl 3p": 15, "the rest": 4}, "shares_of_the_highest_filled_state_percent": {"Nb 4d": 77, "Cl 3p": 20, "the rest": 2}, "shares_of_the_lowest_empty_state_percent": {"Nb 4d": 80, "Cl 3p": 15, "the rest": 4}, "other_spins_edge_below_the_valence_band_top_eV": 0.84, "other_spins_edge_above_the_conduction_band_bottom_eV": 0.03, "top_and_bottom_have_opposite_spins": false}, "structure": {"cell": {"a": 9.442, "c": 25.891}, "sites": [["K", "6c", 0, 0, 0.2799], ["La", "3a", 0, 0, 0], ["Nb", "18f", 0.0351, 0.1956, 0.5438], ["Cl", "18f", 0.0382, 0.2621, 0.9384], ["Cl", "18f", 0.0408, 0.226, 0.3909], ["Cl", "18f", 0.0624, 0.2458, 0.1672]], "relaxed_in": "r²SCAN", "starting_structure": "a guess, made by putting other elements into another crystal's structure, and relaxing or resizing it with learned potentials"}, "ground_state": {"method": "r²SCAN", "program": "our DFT code", "energy_above_hull_meV_per_atom": 12, "magnetic_order": "ferromagnetic", "kind_of_order_is_decided_in_this_method": false}, "notes_on_the_results": {"notes": ["Part of La 5d lies far down, among the s bands, which pull its lower mark down to −16.8 eV, and can pull its centre too, which comes out at −6.56 eV, so neither is given as a value.", "The highest energy at which K 3p holds most of the states is −15.14 eV, and the next band begins 7.75 eV above that.", "The remaining notes are on the crystal's structure and ground state.", "In r²SCAN, a gap as narrow as this crystal's is often half the real one, or less."]}, "run_times": {"this_property": ["Our DFT code, r²SCAN single point with density of states (27 atoms, 4×4×4 k-mesh, 7×7×7 k-mesh for the density of states, spin-polarised): 2.4 min on 16 vCPUs (Intel Xeon)."]}}